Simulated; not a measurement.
{"series": "Interstitials at the intrinsic stacking fault on (1 1 1) in fcc Cu", "what_changes": "the guest", "about": "These values are gathered from the members' own records, and the series may have further members that aren't given here. A pair of members is compared in the methods that have both. The methods disagree on it if two put it in opposite orders, each by more than any stated margin, and it's otherwise too close to tell if one is within that margin. Signs are counted likewise. A percentage is null where the mean size is within the margin. Agreement between methods doesn't show that they're right.", "quantities": [{"quantity": "the segregation energy on the lowest site found in the fault's own layers, in eV", "methods_and_checks": ["Each energy is against a site far from the fault, and is negative where the fault binds the guest. r²SCAN relaxed a member in the DFT code, with plane waves and PAW, and any other functional is a single point on that structure, scaled to its own volume but for HSE06 and TASK. These segregation energies haven't been checked against measurements."], "members": [{"member": "interstitial H", "r2SCAN": -0.055, "PBEsol": -0.053, "RPBE": -0.038}, {"member": "interstitial He", "r2SCAN": -0.043, "PBEsol": -0.05, "RPBE": -0.046}, {"member": "interstitial B", "r2SCAN": -0.14, "PBEsol": -0.144, "RPBE": -0.11}, {"member": "interstitial C", "r2SCAN": -0.21, "PBEsol": -0.206, "RPBE": -0.166}, {"member": "interstitial N", "r2SCAN": -0.24, "PBEsol": -0.23, "RPBE": -0.189}, {"member": "interstitial O", "r2SCAN": -0.28, "PBEsol": -0.267, "RPBE": -0.221}, {"member": "interstitial F", "r2SCAN": -0.27, "PBEsol": -0.246, "RPBE": -0.202}], "agreement": {"margin": 0.01, "all methods": {"on_each_member's_sign": {"agree": 7, "disagree": 0}, "on_each_pair's_order": {"agree": 19, "disagree": 0, "too_close_to_tell": 2}}, "PBEsol against r2SCAN": {"on_each_member's_sign": {"agree": 7, "disagree": 0}, "on_each_pair's_order": {"agree": 19, "disagree": 0, "too_close_to_tell": 2}, "mean_difference": 0.006, "mean_absolute_difference_as_percent_of_the_mean_size": 5.2, "mean_absolute_difference_in_changes_between_members_as_percent_of_their_mean_size": 10.9}, "RPBE against r2SCAN": {"on_each_member's_sign": {"agree": 7, "disagree": 0}, "on_each_pair's_order": {"agree": 19, "disagree": 0, "too_close_to_tell": 2}, "mean_difference": 0.038, "mean_absolute_difference_as_percent_of_the_mean_size": 22.0, "mean_absolute_difference_in_changes_between_members_as_percent_of_their_mean_size": 25.6}}}]}